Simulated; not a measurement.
{"formula": "Ag3AuF12", "space_group": "P-1", "property": "infrared spectrum", "method": {"name": "PBEsol+U (U = 5 eV on Ag), from the harmonic vibrations at Γ and the Born charges", "program": "dft", "known_error": "In our tests of r²SCAN on 200 measured infrared and Raman lines of 41 crystals, half of the frequencies were within 1.6% and nine in ten within 7%, soft ones worst, but no intensity was compared with a measurement; none of those tests was on a magnet or was in PBEsol+U."}, "notes": ["By symmetry, the optical modes are 18Ag, seen in Raman spectra alone; and 27Au, seen in infrared spectra alone.", "Only a few kinds of bond are examined in naming a mode's motion, so it may also stretch others.", "The lines are at their harmonic, transverse frequencies. Stability away from Γ wasn't calculated. Intensities are areas, averaged over directions and for a mole of the formula as it's written. A relative one has the largest as 100, and is null where symmetry forbids the line. Only the main shares of the kinetic energy are given.", "HSE06, or a U, can also open a gap in a crystal that is really a metal, and an insulator's response then doesn't apply to it.", "The remaining notes are on the crystal's structure and ground state.", "Without a U, r²SCAN can turn an insulating oxide or halide with moments into a metal.", "r²SCAN can give a metal moments that are too large, or that the real one lacks, and can choose the wrong order."], "caution": "Some of these results are doubtful; see the notes after them.", "values": {"infrared_active_lines": 27, "strongest_line_cm-1": 484, "its_intensity_km_per_mol": 1023, "total_intensity_km_per_mol": 3335, "highest_polar_longitudinal_frequency_cm-1": 639, "lines": [{"frequency_cm-1": 40, "symmetry": "Au", "relative_intensity": 0, "raman_active": false, "kinetic_energy": "Ag 45%, F 30%, Au 24%"}, {"frequency_cm-1": 45, "symmetry": "Au", "relative_intensity": 0, "raman_active": false, "kinetic_energy": "Ag 48%, F 29%, Au 23%"}, {"frequency_cm-1": 56, "symmetry": "Au", "relative_intensity": 0, "raman_active": false, "kinetic_energy": "Ag 57%, Au 22%, F 21%"}, {"frequency_cm-1": 61, "symmetry": "Ag", "relative_intensity": null, "raman_active": true, "kinetic_energy": "F 100%"}, {"frequency_cm-1": 71, "symmetry": "Ag", "relative_intensity": null, "raman_active": true, "kinetic_energy": "F 100%"}, {"frequency_cm-1": 85, "symmetry": "Ag", "relative_intensity": null, "raman_active": true, "kinetic_energy": "F 100%"}, {"frequency_cm-1": 88, "symmetry": "Au", "relative_intensity": 0, "raman_active": false, "kinetic_energy": "Ag 53%, F 29%, Au 17%"}, {"frequency_cm-1": 96, "symmetry": "Au", "relative_intensity": 4, "raman_active": false, "kinetic_energy": "Ag 68%, F 19%"}, {"frequency_cm-1": 100, "symmetry": "Ag", "relative_intensity": null, "raman_active": true, "kinetic_energy": "F 100%"}, {"frequency_cm-1": 110, "symmetry": "Au", "relative_intensity": 4, "raman_active": false, "kinetic_energy": "Ag 59%, F 31%"}, {"frequency_cm-1": 111, "symmetry": "Ag", "relative_intensity": null, "raman_active": true, "kinetic_energy": "F 100%"}, {"frequency_cm-1": 120, "symmetry": "Au", "relative_intensity": 1, "raman_active": false, "kinetic_energy": "Ag 74%, F 20%"}, {"frequency_cm-1": 134, "symmetry": "Ag", "relative_intensity": null, "raman_active": true, "kinetic_energy": "F 100%"}, {"frequency_cm-1": 140, "symmetry": "Au", "relative_intensity": 1, "raman_active": false, "kinetic_energy": "Ag 58%, F 41%"}, {"frequency_cm-1": 153, "symmetry": "Au", "relative_intensity": 7, "raman_active": false, "kinetic_energy": "Ag 60%, F 39%"}, {"frequency_cm-1": 156, "symmetry": "Ag", "relative_intensity": null, "raman_active": true, "kinetic_energy": "F 100%"}, {"frequency_cm-1": 166, "symmetry": "Au", "relative_intensity": 1, "raman_active": false, "kinetic_energy": "F 82%, Ag 17%"}, {"frequency_cm-1": 178, "symmetry": "Au", "relative_intensity": 7, "raman_active": false, "kinetic_energy": "F 73%, Ag 26%"}, {"frequency_cm-1": 181, "symmetry": "Ag", "relative_intensity": null, "raman_active": true, "kinetic_energy": "F 100%"}, {"frequency_cm-1": 201, "symmetry": "Ag", "relative_intensity": null, "raman_active": true, "kinetic_energy": "F 100%"}, {"frequency_cm-1": 206, "symmetry": "Au", "relative_intensity": 8, "raman_active": false, "kinetic_energy": "F 76%, Ag 24%"}, {"frequency_cm-1": 211, "symmetry": "Ag", "relative_intensity": null, "raman_active": true, "kinetic_energy": "F 100%"}, {"frequency_cm-1": 223, "symmetry": "Au", "relative_intensity": 0, "raman_active": false, "kinetic_energy": "F 96%"}, {"frequency_cm-1": 224, "symmetry": "Ag", "relative_intensity": null, "raman_active": true, "kinetic_energy": "F 100%"}, {"frequency_cm-1": 228, "symmetry": "Au", "relative_intensity": 0, "raman_active": false, "kinetic_energy": "F 95%"}, {"frequency_cm-1": 242, "symmetry": "Au", "relative_intensity": 2, "raman_active": false, "kinetic_energy": "F 78%, Ag 22%"}, {"frequency_cm-1": 249, "symmetry": "Ag", "relative_intensity": null, "raman_active": true, "kinetic_energy": "F 100%"}, {"frequency_cm-1": 250, "symmetry": "Au", "relative_intensity": 0, "raman_active": false, "kinetic_energy": "F 87%"}, {"frequency_cm-1": 265, "symmetry": "Au", "relative_intensity": 0, "raman_active": false, "kinetic_energy": "F 87%"}, {"frequency_cm-1": 277, "symmetry": "Au", "relative_intensity": 1, "raman_active": false, "kinetic_energy": "F 86%"}, {"frequency_cm-1": 282, "symmetry": "Au", "relative_intensity": 5, "raman_active": false, "kinetic_energy": "F 51%, Ag 47%"}, {"frequency_cm-1": 304, "symmetry": "Au", "relative_intensity": 0, "raman_active": false, "kinetic_energy": "F 82%"}, {"frequency_cm-1": 326, "symmetry": "Au", "relative_intensity": 3, "raman_active": false, "kinetic_energy": "F 74%, Ag 26%", "motion": "stretches Ag–F"}, {"frequency_cm-1": 378, "symmetry": "Ag", "relative_intensity": null, "raman_active": true, "kinetic_energy": "F 100%", "motion": "stretches Ag–F"}, {"frequency_cm-1": 414, "symmetry": "Ag", "relative_intensity": null, "raman_active": true, "kinetic_energy": "F 100%", "motion": "stretches Ag–F"}, {"frequency_cm-1": 484, "symmetry": "Au", "relative_intensity": 100, "raman_active": false, "kinetic_energy": "F 84%, Ag 16%", "motion": "stretches Ag–F"}, {"frequency_cm-1": 491, "symmetry": "Ag", "relative_intensity": null, "raman_active": true, "kinetic_energy": "F 100%", "motion": "stretches Ag–F"}, {"frequency_cm-1": 524, "symmetry": "Au", "relative_intensity": 55, "raman_active": false, "kinetic_energy": "F 77%, Ag 23%", "motion": "stretches Ag–F"}, {"frequency_cm-1": 553, "symmetry": "Ag", "relative_intensity": null, "raman_active": true, "kinetic_energy": "F 100%", "motion": "stretches Au–F"}, {"frequency_cm-1": 563, "symmetry": "Ag", "relative_intensity": null, "raman_active": true, "kinetic_energy": "F 100%", "motion": "stretches Au–F"}, {"frequency_cm-1": 576, "symmetry": "Au", "relative_intensity": 34, "raman_active": false, "kinetic_energy": "F 73%, Ag 27%", "motion": "stretches Ag–F"}, {"frequency_cm-1": 584, "symmetry": "Ag", "relative_intensity": null, "raman_active": true, "kinetic_energy": "F 100%", "motion": "stretches Au–F"}, {"frequency_cm-1": 596, "symmetry": "Au", "relative_intensity": 34, "raman_active": false, "kinetic_energy": "F 82%, Au 18%", "motion": "stretches Au–F"}, {"frequency_cm-1": 601, "symmetry": "Au", "relative_intensity": 37, "raman_active": false, "kinetic_energy": "F 82%, Au 17%", "motion": "stretches Au–F"}, {"frequency_cm-1": 632, "symmetry": "Au", "relative_intensity": 18, "raman_active": false, "kinetic_energy": "F 82%, Au 18%", "motion": "stretches Au–F"}]}, "structure": {"cell": {"a": 5.248, "b": 5.722, "c": 7.834, "alpha": 79.6, "beta": 85.96, "gamma": 87.26}, "sites": [["Ag", "1a", 0, 0, 0], ["Ag", "1b", 0, 0, 0.5], ["Ag", "1e", 0.5, 0.5, 0], ["Au", "1h", 0.5, 0.5, 0.5], ["F", "2i", 0.1063, 0.0031, 0.746], ["F", "2i", 0.1812, 0.6596, 0.0733], ["F", "2i", 0.2272, 0.3475, 0.4152], ["F", "2i", 0.3428, 0.1962, 0.0611], ["F", "2i", 0.2936, 0.5211, 0.7079], ["F", "2i", 0.3629, 0.8093, 0.4026]], "relaxed_in": "r²SCAN", "starting_structure": "a guess, made by putting other elements into another crystal's structure, and relaxing or resizing it with learned potentials"}, "ground_state": {"method": "r²SCAN", "program": "dft", "energy_above_hull_meV_per_atom": 0, "magnetic_order": "ferrimagnetic", "kind_of_order_is_decided_in_this_method": false}, "notes_on_the_results": {"notes": ["In r²SCAN the gap is under 0.3 eV, so the crystal was relaxed again in PBEsol+U, with a U of 5 eV on Ag. These results are for that crystal, and the structure that is given is the one from which it began. The new cell is 1.0% larger, and its gap on the k-mesh is 0.57 eV.", "The Born charges, as means over directions and each element's atoms, are 2.56 for Ag, 2.73 for Au and −0.87 for F. A line's dipole needn't follow from the mean Born charges, since their principal values run from 1.56 to 3.73 for Ag and from −2.85 to −0.17 for F.", "The crystal has no gap in r²SCAN, and a separate run found one of 0.97 eV in HSE06. That gap is without spin–orbit coupling, which could narrow or close it."]}, "run_times": {"this_property": ["PBEsol+U single point, 4 runs (16 atoms, spin-polarised): from 11 s (24 k-points, light settings) to 21 s (48 k-points) on 4 vCPUs (Intel Xeon), summing to 65 s.", "PBEsol+U single point, 2 runs (16 atoms, spin-polarised): 13 s (168 k-points) and 54 s (192 k-points) on 16 vCPUs.", "PBEsol+U search for the lowest filling of the orbitals, 2 runs (16 atoms, 12 k-points, spin-polarised, light settings): 13 to 17 s each on 4 vCPUs (Intel Xeon).", "PBEsol+U relaxation (16 atoms, 80 k-points, spin-polarised, 7 steps): 37 s on 16 vCPUs (Intel Xeon).", "PBEsol+U single point with band energies, 3 runs (16 atoms, 168 k-points, spin-polarised): from 28 s (bands at 15 k-points) to 95 s (bands at 297 k-points) on 16 vCPUs (Intel Xeon), summing to 2.9 min.", "PBEsol+U DFPT Γ-point phonons, permittivity and Born charges with their ground state (16 atoms, 168 k-points, further k-points of its own for the field's response, spin-polarised): 8.1 min on 16 vCPUs (Intel Xeon).", "Together these used 3.5 vCPU-hours."]}}